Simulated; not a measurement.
{"property": "how strain changes a point defect's energies", "host": "rock-salt MgO", "formula": "MgO", "defect": "Al on a site of Mg paired with Na on a site of Mg", "symbol": "Al_Mg–Na_Mg", "method": "Plane-wave PAW DFT, in a supercell of 160 sites with one k-point away from Γ, Gaussian smearing of 0.01 eV and no symmetry, at 0 K and without vibrations, dispersion or spin–orbit coupling. Each charge starts from its own lowest site, structure and spin, which a search of many sites, rebonded shapes and random moves had found in r²SCAN and HSE06, without strain and with an older build. HSE06 relaxed the atoms to 0.005 eV/Å without strain, and to 0.01 at each strain of the series. DD-r²SCAN and r²SCAN each moved the atoms again, without strain. Each method has its own lattice and elastic constants, and its cutoff's middle is 510 eV in HSE06, 570 eV in DD-r²SCAN and 570 eV in r²SCAN. DD-r²SCAN is a dielectric-dependent global hybrid on r²SCAN, whose 33.3% of exact exchange is the inverse of r²SCAN's optical permittivity. G₀W₀ gives only the slope of the host's gap, on r²SCAN's orbitals and lattice and among 6×6×6 k-points. Each relaxed cell was searched for lower electronic states. A strained one starts from the unstrained structure and magnetic order, so another form may come lower under strain. Dipoles come from the stress less the perfect supercell's, averaged over the defect's own symmetry.", "known_error": "Against measurements, and as a share of their mean size, HSE06 missed the volumes of 12 dopants in Si, Ge, GaAs and diamond by 20% on average, the pressure shifts of 16 levels in Si, Ge, GaAs and InP by 19%, and the traceless dipoles of 6 defects in Si and diamond by 26%, with every clear sign right. Most of those levels' shifts are largely the band's own. No other host was checked, and so no oxide or nitride.", "definitions": "Strain and stress are positive in tension. The conventional cell's a lies along x and its b in the plane of x and y, and tensors are listed as xx, yy, zz, yz, xz and xy. The elastic dipole is minus the formation energy's slope in the strain, with the atoms' chemical potentials fixed. The relaxation volume is that energy's slope in the pressure, where 1 Å³ is 6.24 meV/GPa. It's the crystal's change of volume at a fixed number of sites. An atom's listed neighbours are only its nearest, and may leave out bonds that are over about a tenth longer. Under biaxial strain the crystal is a film on the named plane with a free face, and under uniaxial stress a bar along the named direction with free sides, both by linear elasticity. Slopes are for the printed orientation under each equivalent plane or direction. The series takes at each sign the one that lowers the energy most, as if the defect could turn.", "notes": [], "host_crystal": {"space_group": "Fm-3m", "a_b_c_Å": {"HSE06": [4.202, 4.202, 4.202], "DD-r²SCAN": [4.166, 4.166, 4.166], "r²SCAN": [4.204, 4.204, 4.204]}, "volume_per_atom_Å3": {"HSE06": 9.27, "DD-r²SCAN": 9.04, "r²SCAN": 9.29}, "bulk_modulus_GPa": {"HSE06": 167, "DD-r²SCAN": 181, "r²SCAN": 167}, "elastic_constants_in_HSE06_GPa": {"C11": 306, "C12": 97, "C44": 155}, "band_gap_eV": {"HSE06": 6.55, "DD-r²SCAN": 8.94, "r²SCAN": 5.69}, "gap_under_pressure_meV_per_GPa": {"HSE06": 64.5, "DD-r²SCAN": 64.7, "r²SCAN": 61.2, "G₀W₀": 73.0}}, "states": [{"charge": 0, "net_spin_μB": 0, "structure_in_HSE06": {"point_group_within_0.1_Å": "mm2", "in_words": "One Na has 6 O at 2.20 to 2.22 Å, 11 Mg at 2.94 to 2.96 Å and 1 Al at 2.96 Å, and lies on a site of Mg, which in the perfect crystal has 6 neighbours at a mean 2.10 Å. One Al has 6 O at 1.94 to 2.00 Å, and lies on a site of Mg, which in the perfect crystal has 6 neighbours at a mean 2.10 Å.", "nearest_atoms_Å": ["Na 1.05 0.00 -1.05", "Al -1.05 0.00 1.05", "O -1.16 0.00 -0.88", "O 0.88 0.00 1.16", "O -1.07 -1.98 1.07", "O -1.07 1.98 1.07", "O -3.05 0.00 1.08", "O -1.08 0.00 3.05", "O 1.03 0.00 -3.25", "O 3.25 0.00 -1.03", "O 1.04 -2.21 -1.04", "O 1.04 2.21 -1.04", "Mg 1.04 -2.08 -3.12", "Mg 3.12 0.00 -3.12", "Mg 3.12 -2.09 -1.04", "Mg 1.04 2.08 -3.12", "Mg 3.12 2.09 -1.04", "Mg -1.04 0.00 -3.15", "Mg -1.04 -2.09 -1.04", "Mg 1.04 -2.09 1.04"]}, "Bader_charges_and_volumes_in_HSE06": "Na +0.83 e and 6.2 Å³; Al +2.57 e and 3.3 Å³; the perfect host's Mg +1.74 e and 4.5 Å³; the perfect host's O -1.74 e and 14.1 Å³", "elastic_dipole_eV": {"HSE06": [0.5, 0.9, 0.5, 0.0, -1.1, 0.0], "DD-r²SCAN": [0.3, 0.7, 0.3, 0.0, -1.1, 0.0], "r²SCAN": [0.4, 0.8, 0.4, 0.0, -1.1, 0.0]}, "relaxation_volume_Å3": {"HSE06": 0.6, "DD-r²SCAN": 0.4, "r²SCAN": 0.5}, "slopes_of_the_formation_energy": {"meV_per_%_of_biaxial_strain": {"(0 0 1), (1 0 0)": {"HSE06": -11, "DD-r²SCAN": -9, "r²SCAN": -9}, "(0 1 0)": {"HSE06": -4, "DD-r²SCAN": -2, "r²SCAN": -3}}, "meV_per_%_of_strain_under_uniaxial_stress": {"[1 1 0], [1 -1 0], [0 1 1], [0 1 -1]": {"HSE06": -5, "DD-r²SCAN": -4, "r²SCAN": -4}, "[1 0 -1]": {"HSE06": -14, "DD-r²SCAN": -13, "r²SCAN": -13}, "[1 0 1]": {"HSE06": 10, "DD-r²SCAN": 11, "r²SCAN": 10}}}}], "agreement_of_the_methods": "Each of the defect's volumes and slopes has 3 methods. Of the 3 that aren't close to zero, they agree on every sign, and their range is a median 13% of the largest size.", "series_in_HSE06": {"hydrostatic_pressure": {"volume_change_%": [-1.5, 0.0, 1.5], "pressure_GPa": [2.59, 0.0, -2.42], "band_gap_eV": [6.718, 6.554, 6.395], "charge_0": {"change_in_formation_energy_meV": [9, 0, -10], "mean_distance_from_Na_to_its_6_nearest_O_Å": [2.198, 2.211, 2.224], "mean_distance_from_Al_to_its_6_nearest_O_Å": [1.965, 1.972, 1.979]}}, "biaxial_strain_on_(0 0 1)_unless_another_is_named": {"strain_%": [-2.0, -1.0, 0.0, 1.0, 2.0], "stress_GPa": [-7.76, -3.63, 0.0, 3.2, 6.02], "volume_change_per_unit_strain": 1.36, "band_gap_eV": [6.792, 6.671, 6.554, 6.392, 6.232], "charge_0": {"plane": ["(0 1 0)", "(0 1 0)", null, "(0 0 1)", "(0 0 1)"], "change_in_formation_energy_meV": [-1, 2, 0, -13, -30], "mean_distance_from_Na_to_its_6_nearest_O_Å": [2.187, 2.199, 2.211, 2.223, 2.235], "mean_distance_from_Al_to_its_6_nearest_O_Å": [1.959, 1.966, 1.972, 1.978, 1.984]}}, "uniaxial_stress_along_[1 1 0]_unless_another_is_named": {"strain_%": [-1.0, 0.0, 1.0], "stress_GPa": [-3.36, 0.0, 3.15], "volume_change_per_unit_strain": 0.65, "band_gap_eV": [6.59, 6.554, 6.438], "charge_0": {"direction": ["[1 0 1]", null, "[1 0 -1]"], "change_in_formation_energy_meV": [-10, 0, -15], "mean_distance_from_Na_to_its_6_nearest_O_Å": [2.206, 2.211, 2.218], "mean_distance_from_Al_to_its_6_nearest_O_Å": [1.969, 1.972, 1.974]}}}, "run_times": ["HSE06 relaxation and search for lower states of the perfect supercell, in the DFT code (160 atoms): 27 s on one H100.", "HSE06 relaxation and search for lower states, in the DFT code (160 atoms): 26 s on one H100.", "HSE06 relaxations and searches for lower states under strain of the perfect supercell, in the DFT code (160 atoms): 40 s on one H100.", "HSE06 relaxations and searches for lower states under strain of the perfect supercell, in the DFT code, 4 runs (160 atoms): 40 to 82 s each on one H200.", "HSE06 relaxations and searches for lower states under strain, in the DFT code (160 atoms): 152 s on one H100.", "DD-r²SCAN relaxation and search for lower states of the perfect supercell, in the DFT code (160 atoms): 33 s on one H200.", "DD-r²SCAN relaxation and search for lower states, in the DFT code (160 atoms): 36 s on one H100.", "r²SCAN relaxation and search for lower states of the perfect supercell, in the DFT code (160 atoms): 104 s on 8 vCPUs (AMD EPYC).", "r²SCAN relaxation and search for lower states, in the DFT code (160 atoms): 141 s on 8 vCPUs (AMD EPYC 9755)."]}